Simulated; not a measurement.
{"series": "Covers on the 1.07 nm (100) film of Cu (fcc)", "what_changes": "the element on its upper face, at 7.8 atoms per nm²", "about": "These values are gathered from the members' own records, and the series may have further members that aren't given here. A pair of members is compared in the methods that have both. The methods disagree on it if two put it in opposite orders, each by more than any stated margin, and it's otherwise too close to tell if one is within that margin. Signs are counted likewise. A percentage is null where the mean size is within the margin. Agreement between methods doesn't show that they're right.", "quantities": [{"quantity": "the change in the ballistic conductance along [011], in % of the bare film's", "methods_and_checks": ["Plane-wave DFT in VASP, for perfect, free-standing cuts through the crystal, relaxed in r²SCAN, and scaled to each other method's lattice. The cover has one atom in every 2 repeats of the bare film, or 7.8 per nm². It's perfectly ordered, so it changes the bands but scatters nothing. Its atoms lie 3.6 Å apart, in rows that are 3.6 Å apart and run at 45° to [011] and 0° to [001]. Sizes are nominal. The ballistic conductance counts the open channels at 300 K, and isn't a resistivity. It hasn't been checked against measurements."], "members": [{"member": "Cl", "r²SCAN": -42.0, "PBEsol": -42.0, "RPBE": -40.0}, {"member": "F", "r²SCAN": -51.0, "PBEsol": -51.0, "RPBE": -49.0}, {"member": "H", "r²SCAN": -38.0, "PBEsol": -36.0, "RPBE": -39.0}, {"member": "N", "note": "In r²SCAN the cover is unstable to its molecules at this coverage.", "r²SCAN": -40.0, "PBEsol": -40.0, "RPBE": -40.0}, {"member": "O", "r²SCAN": -21.0, "PBEsol": -21.0, "RPBE": -25.0}], "agreement": {"margin": 3.0, "all methods": {"on_each_member's_sign": {"agree": 5, "disagree": 0}, "on_each_pair's_order": {"agree": 7, "disagree": 0, "too_close_to_tell": 3}}, "PBEsol against r²SCAN": {"on_each_member's_sign": {"agree": 5, "disagree": 0}, "on_each_pair's_order": {"agree": 8, "disagree": 0, "too_close_to_tell": 2}, "mean_difference": 0.4, "mean_absolute_difference_as_percent_of_the_mean_size": 1.0, "mean_absolute_difference_in_changes_between_members_as_percent_of_their_mean_size": 6.2}, "RPBE against r²SCAN": {"on_each_member's_sign": {"agree": 5, "disagree": 0}, "on_each_pair's_order": {"agree": 7, "disagree": 0, "too_close_to_tell": 3}, "mean_difference": -0.2, "mean_absolute_difference_as_percent_of_the_mean_size": 4.7, "mean_absolute_difference_in_changes_between_members_as_percent_of_their_mean_size": 23.4}}}, {"quantity": "the change in the ballistic conductance along [001], in % of the bare film's", "methods_and_checks": ["Plane-wave DFT in VASP, for perfect, free-standing cuts through the crystal, relaxed in r²SCAN, and scaled to each other method's lattice. The cover has one atom in every 2 repeats of the bare film, or 7.8 per nm². It's perfectly ordered, so it changes the bands but scatters nothing. Its atoms lie 3.6 Å apart, in rows that are 3.6 Å apart and run at 45° to [011] and 0° to [001]. Sizes are nominal. The ballistic conductance counts the open channels at 300 K, and isn't a resistivity. It hasn't been checked against measurements."], "members": [{"member": "Cl", "r²SCAN": -37.0, "PBEsol": -37.0, "RPBE": -36.0}, {"member": "F", "r²SCAN": -44.0, "PBEsol": -44.0, "RPBE": -42.0}, {"member": "H", "r²SCAN": -34.0, "PBEsol": -31.0, "RPBE": -35.0}, {"member": "N", "note": "In r²SCAN the cover is unstable to its molecules at this coverage.", "r²SCAN": -35.0, "PBEsol": -36.0, "RPBE": -36.0}, {"member": "O", "r²SCAN": -20.0, "PBEsol": -20.0, "RPBE": -24.0}], "agreement": {"margin": 3.0, "all methods": {"on_each_member's_sign": {"agree": 5, "disagree": 0}, "on_each_pair's_order": {"agree": 7, "disagree": 0, "too_close_to_tell": 3}}, "PBEsol against r²SCAN": {"on_each_member's_sign": {"agree": 5, "disagree": 0}, "on_each_pair's_order": {"agree": 7, "disagree": 0, "too_close_to_tell": 3}, "mean_difference": 0.4, "mean_absolute_difference_as_percent_of_the_mean_size": 2.4, "mean_absolute_difference_in_changes_between_members_as_percent_of_their_mean_size": 15.7}, "RPBE against r²SCAN": {"on_each_member's_sign": {"agree": 5, "disagree": 0}, "on_each_pair's_order": {"agree": 7, "disagree": 0, "too_close_to_tell": 3}, "mean_difference": -0.6, "mean_absolute_difference_as_percent_of_the_mean_size": 5.3, "mean_absolute_difference_in_changes_between_members_as_percent_of_their_mean_size": 27.5}}}]}